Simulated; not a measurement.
{"formula": "Li3Tl3PdO8", "space_group": "R-3m", "property": "Bader charges", "method": {"name": "r²SCAN, with Bader's analysis of the density", "program": "our DFT code", "known_error": "In our tests on over 100 crystals, our DFT code's and VASP's mean charges of an element differed by 0.01 e in the median, and by about 0.3 e at most, in perchlorates, where our DFT code's match a calculation with all the electrons."}, "notes": ["Sites are numbered by element in the order of the structure's list, and are given only where an element's atoms differ by 0.05 e or more.", "A Bader charge is not an oxidation state: in a salt it's usually smaller, and in an alloy it also counts how the atoms share the space.", "Our own script averages the atoms' charges, and gives any maximum of the density on a bond between two like atoms of a non-metal or metalloid to those atoms.", "The values leave out spin–orbit coupling.", "The remaining notes are on the crystal's structure and ground state.", "In our tests on compounds of Rh, Ir, Pd, Pt or Au with oxygen or a halogen, the gap in r²SCAN was typically 30 to 50% narrower than HSE06's, which may itself be too wide."], "structure": {"cell": {"a": 6.542, "c": 14.771}, "sites": [["Li", "9d", 0.5, 0, 0.5], ["Tl", "9e", 0.5, 0, 0], ["Pd", "3a", 0, 0, 0], ["O", "6c", 0, 0, 0.2496], ["O", "18h", 0.1459, 0.8541, 0.0769]], "relaxed_in": "r²SCAN", "starting_structure": "a guess, made by putting other elements into a known structure and scaling its cell"}, "values": {"mean_charges_e": {"Li": 0.91, "Tl": 1.52, "Pd": 1.47, "O": -1.1}, "charges_of_unlike_sites_e": {"O1": -1.18, "O2": -1.07}, "mean_basin_volumes_Å3": {"Li": 3.3, "Tl": 16.0, "Pd": 10.6, "O": 14.1}}, "ground_state": {"method": "r²SCAN", "program": "our DFT code", "energy_above_hull_meV_per_atom": 50, "magnetic_order": "none"}, "run_times": {"this_property": ["Our DFT code, r²SCAN single point with Bader charges (15 atoms, 6×6×6 k-mesh): 24 s on 4 vCPUs (Intel Xeon)."]}}